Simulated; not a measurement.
{"formula": "Sr6Si5N2", "space_group": "Pmmn", "property": "Bader charges", "method": {"name": "r²SCAN, with Bader's analysis of the density", "program": "our DFT code", "known_error": "In our tests on over 100 crystals, our DFT code's and VASP's mean charges of an element differed by 0.01 e in the median, and by about 0.3 e at most, in perchlorates, where our DFT code's match a calculation with all the electrons."}, "notes": ["Sites are numbered by element in the order of the structure's list, and are given only where an element's atoms differ by 0.05 e or more.", "A Bader charge is not an oxidation state: in a salt it's usually smaller, and in an alloy it also counts how the atoms share the space.", "Our own script averages the atoms' charges, and gives any maximum of the density on a bond between two like atoms of a non-metal or metalloid to those atoms.", "Electrons between the atoms, as in an electride, count as an atom's unless the density has a maximum there."], "values": {"mean_charges_e": {"Sr": 1.36, "Si": -0.76, "N": -2.18}, "charges_of_unlike_sites_e": {"Sr1": 1.32, "Sr2": 1.4, "Sr3": 1.31, "Sr4": 1.41, "Si1": 0.95, "Si2": -1.15, "Si3": -1.23}, "mean_basin_volumes_Å3": {"Sr": 20.6, "Si": 31.2, "N": 20.6}}, "structure": {"origin_choice": 2, "cell": {"a": 3.959, "b": 17.862, "c": 9.069}, "sites": [["Sr", "2a", 0.25, 0.25, 0.2506], ["Sr", "2b", 0.25, 0.75, 0.1495], ["Sr", "4e", 0.25, 0.0658, 0.8866], ["Sr", "4e", 0.25, 0.6107, 0.4655], ["Si", "2a", 0.25, 0.25, 0.5982], ["Si", "4e", 0.25, 0.058, 0.2575], ["Si", "4e", 0.25, 0.6172, 0.8491], ["N", "4e", 0.25, 0.1699, 0.7071]], "relaxed_in": "r²SCAN", "starting_structure": "a guess, made by putting other elements into another crystal's structure, and relaxing or resizing it with learned potentials"}, "ground_state": {"method": "r²SCAN", "program": "our DFT code", "energy_above_hull_meV_per_atom": 47, "magnetic_order": "none"}, "run_times": {"this_property": ["Our DFT code, r²SCAN single point with Bader charges (26 atoms, 144 k-points): 26 s on 16 vCPUs (AMD EPYC)."]}}